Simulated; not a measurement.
{"series": "Substitutional P at the 1/2⟨111⟩ screw dislocation in bcc elements", "what_changes": "the host", "about": "These values are gathered from the members' own records, and the series may have further members that aren't given here. A pair of members is compared in the methods that have both. The methods disagree on it if two put it in opposite orders, each by more than any stated margin, and it's otherwise too close to tell if one is within that margin. Signs are counted likewise. A percentage is null where the mean size is within the margin. Agreement between methods doesn't show that they're right.", "quantities": [{"quantity": "the binding energy at the best place found, in eV (positive for attraction)", "methods_and_checks": ["Plane-wave PAW DFT, on periodic arrays of dislocations 1 to 4 nm apart. PBEsol relaxed the structures, or RPBE those of Fe, Co and Ni, and the other methods are single points. This kind of calculation narrowly missed its check against measurements. r²SCAN gave 9 of 13 bindings within a factor of 1.5 (median error 18%), while H in Al, N in Fe, O in Ta and Ag in Al were 36 to 70% too weak. Differences between like cases had 13 of 16 signs right, but a median error of 53%, where 50% was allowed. That covers only the hosts Al, Fe, Ni, Cu, Ag, Ta and W."], "members": [{"member": "Fe", "note": "Its record lists doubts.", "RPBE": 0.27, "r²SCAN": 0.15}, {"member": "Nb", "PBEsol": 0.51, "r²SCAN": 0.56, "RPBE": 0.59}, {"member": "Mo", "PBEsol": 0.9, "r²SCAN": 0.98, "RPBE": 0.92}, {"member": "Ta", "PBEsol": 0.87, "r²SCAN": 0.9, "RPBE": 0.89}, {"member": "W", "PBEsol": 1.15, "r²SCAN": 1.33, "RPBE": 1.17}], "agreement": {"margin": 0.03, "r²SCAN against RPBE": {"on_each_member's_sign": {"agree": 5, "disagree": 0}, "on_each_pair's_order": {"agree": 9, "disagree": 0, "too_close_to_tell": 1}, "mean_difference": 0.016, "mean_absolute_difference_as_percent_of_the_mean_size": 9.9, "mean_absolute_difference_in_changes_between_members_as_percent_of_their_mean_size": 30.5}, "PBEsol against RPBE": {"on_each_member's_sign": {"agree": 4, "disagree": 0}, "on_each_pair's_order": {"agree": 5, "disagree": 0, "too_close_to_tell": 1}, "mean_difference": -0.035, "mean_absolute_difference_as_percent_of_the_mean_size": 3.9, "mean_absolute_difference_in_changes_between_members_as_percent_of_their_mean_size": 10.2}}}]}